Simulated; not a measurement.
{"formula": "Sc2Mn3", "space_group": "Cmce", "property": "Bader charges", "method": {"name": "r²SCAN, with Bader's analysis of the density", "program": "our DFT code", "known_error": "In our tests on over 100 crystals, our DFT code's and VASP's mean charges of an element differed by 0.01 e in the median, and by about 0.3 e at most, in perchlorates, where our DFT code's match a calculation with all the electrons."}, "notes": ["Sites are numbered by element in the order of the structure's list, and are given only where an element's atoms differ by 0.05 e or more.", "A Bader charge is not an oxidation state: in a salt it's usually smaller, and in an alloy it also counts how the atoms share the space.", "Our own script averages the atoms' charges, and gives any maximum of the density on a bond between two like atoms of a non-metal or metalloid to those atoms.", "Electrons between the atoms, as in an electride, count as an atom's unless the density has a maximum there.", "The remaining notes are on the crystal's structure and ground state.", "r²SCAN can give a metal moments that are too large, or that the real one lacks, and can choose the wrong order.", "r²SCAN's large moments on Mn made several metals' volumes over 5% too large in our tests."], "structure": {"cell": {"a": 5.444, "b": 9.336, "c": 7.208}, "sites": [["Sc", "8f", 0, 0.1615, 0.402], ["Mn", "4a", 0, 0, 0], ["Mn", "8e", 0.25, 0.4085, 0.25]], "relaxed_in": "r²SCAN", "starting_structure": "a guess, made by putting other elements into a known structure and scaling its cell"}, "values": {"mean_charges_e": {"Sc": 1.42, "Mn": -0.94}, "charges_of_unlike_sites_e": {"Mn1": -0.76, "Mn2": -1.04}, "mean_basin_volumes_Å3": {"Sc": 13.0, "Mn": 21.9}}, "ground_state": {"method": "r²SCAN", "program": "our DFT code", "energy_above_hull_meV_per_atom": 150, "magnetic_order": "antiferromagnetic"}, "run_times": {"this_property": ["Our DFT code, r²SCAN single point with Bader charges (20 atoms, 240 k-points, spin-polarised): 61 s on 16 vCPUs (AMD EPYC)."]}}